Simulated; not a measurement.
{"formula": "LaRh2As", "space_group": "Cmcm", "property": "Bader charges", "method": {"name": "r²SCAN, with Bader's analysis of the density", "program": "our DFT code", "known_error": "In our tests on over 100 crystals, our DFT code's and VASP's mean charges of an element differed by 0.01 e in the median, and by about 0.3 e at most, in perchlorates, where our DFT code's match a calculation with all the electrons."}, "notes": ["Sites are numbered by element in the order of the structure's list, and are given only where an element's atoms differ by 0.05 e or more.", "A Bader charge is not an oxidation state: in a salt it's usually smaller, and in an alloy it also counts how the atoms share the space.", "Our own script averages the atoms' charges, and gives any maximum of the density on a bond between two like atoms of a non-metal or metalloid to those atoms.", "Electrons between the atoms, as in an electride, count as an atom's unless the density has a maximum there."], "structure": {"cell": {"a": 4.093, "b": 18.715, "c": 4.057}, "sites": [["La", "4c", 0, 0.0978, 0.25], ["Rh", "4c", 0, 0.4547, 0.25], ["Rh", "4c", 0, 0.7507, 0.25], ["As", "4c", 0, 0.325, 0.25]], "relaxed_in": "r²SCAN", "starting_structure": "a guess, made by putting other elements into another crystal's structure, and relaxing or resizing it with learned potentials"}, "values": {"mean_charges_e": {"La": 1.56, "Rh": -0.63, "As": -0.29}, "charges_of_unlike_sites_e": {"Rh1": -0.93, "Rh2": -0.33}, "mean_basin_volumes_Å3": {"La": 20.7, "Rh": 19.9, "As": 17.2}}, "ground_state": {"method": "r²SCAN", "program": "our DFT code", "energy_above_hull_meV_per_atom": 0, "magnetic_order": "none"}, "run_times": {"this_property": ["Our DFT code, r²SCAN single point with Bader charges (8 atoms, 540 k-points): 50 s on 4 vCPUs (AMD EPYC)."]}}